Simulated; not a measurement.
{"material": "perovskite CaTiO₃ with 4 Na for Ca and 4 Nb for Ti in 8 formula units, with its cations in a quasi-random order, stress-free", "wanted": "its energy against competing phases", "series": ["perovskite ATiO₃ with 4 Na for A and 4 Nb for Ti in 8 formula units, with its cations in a quasi-random order, stress-free: A changes", "perovskite CaTiO₃ with 4 Na for Ca and 4 M for Ti in 8 formula units, with its cations in a quasi-random order, stress-free: M changes", "perovskite CaTiO₃ with 4 Na for Ca in 8 formula units, made neutral, with its cations in a quasi-random order, stress-free: what makes it neutral changes", "perovskite CaTiO₃ with 4 M for Ca and 4 Nb for Ti in 8 formula units, with its cations in a quasi-random order, stress-free: M changes", "perovskite CaTiO₃ with n times 1 Na for Ca and 1 Nb for Ti, with its cations in a quasi-random order, stress-free: the share changes"], "method": "Plane-wave PAW DFT in VASP 6.6.1 (a patched build, r10), at 0 K and without spin, in a neutral periodic cell, Ca₄Na₄Ti₄Nb₄O₂₄. It has a cutoff of 600 eV, mostly the GW potentials, a correction for Pulay stress, and 8 k-points, moved a quarter of a step off Γ. Its cations' order is the one in that cell whose pair correlations are nearest to a random alloy's. The learned potential PET-MAD searched for distortions from 34 shaken starts, and PBEsol relaxed its lowest 3 minima and went on from the lowest. As the cell repeats, its added Na and Nb atoms form an endless network of sites under 4 Å apart. Each functional relaxed the atoms and the lattice itself, and went on downhill wherever a vibration at Γ was unstable, alone or with a strain, whose stiffness was taken from the learned potential. So only distortions with this cell's period were tried. PBEsol then relaxed the cell again from forms in which some or all of its oppositely polarised chains of octahedra were made parallel. None ended in another form of this phase that was clearly lower. Each other phase has its own search and relaxations, in a cell and on a k-mesh of its own. HSE06's energies are for the r²SCAN+rVV10 structures, as PBEsol's on a fine k-mesh plus the hybrid's change from it on a coarse one.", "definitions": "A formula unit is that of the undoped host, CaTiO₃, with its share of any added or missing atoms. Energies have no zero-point or thermal part, and no surfaces. A cell's framework is the bonds of the cations on Ti's sites, up to 1.3 times each one's mean length. The cell counts as its phase while it keeps most of the ideal framework's bonds, gains few others, and keeps roughly its shape, so it may be tilted, distorted, or rebuilt around a dopant. Coordinations are Hoppe's effective ones. Other compounds of these elements, which weren't tried, may lie lower.", "known_errors": ["These energies have no check against measurements for such oxides.", "In four cases, finer k-meshes moved these energies by up to 1.5 meV per formula unit (6% of that difference), and HSE06's by up to 4 meV (1% of that one).", "A doped cell is one arrangement, and not an average over them. So the arrangement, and the cell's shape, can decide the sign of a change, and of a trend with the share.", "The learned potential slightly favours polar forms. Of the first 135 cells that were searched again from another seed, two ended lower, by 1 and 4 meV per formula unit. "], "a_formula_unit_could_split_into": {"perovskite CaTiO₃": 0.5, "perovskite NaNbO₃": 0.5}, "its energy over the compounds into which it could split, in meV per formula unit": {"r²SCAN+rVV10": 50.4, "PBEsol": 46.7, "LDA": 44.7, "HSE06": 51.6, "methods_agree_on_the_sign": "yes"}, "each_phase_in_r²SCAN+rVV10": {"perovskite": {"space_group": "P1", "a_b_c_A": [3.856, 3.85, 3.836], "volume_per_formula_unit_A3": 56.93, "mean_bond_A_and_coordination": {"Ca": [2.459, 7.8], "Na": [2.527, 7.7], "Ti": [1.945, 5.6], "Nb": [1.974, 5.9]}, "framework's_bonds": {"ideal": 48, "lost": 0, "new": 0}, "largest_shift_from_an_ideal_site_A": 0.56, "HSE06_gap_eV": 3.74}, "perovskite CaTiO₃": {"space_group": "Pnma", "a_b_c_A": [3.813, 3.813, 3.802], "volume_per_formula_unit_A3": 55.25, "mean_bond_A_and_coordination": {"Ca": [2.462, 7.7], "Ti": [1.953, 6.0]}, "framework's_bonds": {"ideal": 24, "lost": 0, "new": 0}, "largest_shift_from_an_ideal_site_A": 0.44, "HSE06_gap_eV": 3.97}, "perovskite NaNbO₃": {"space_group": "Cc", "a_b_c_A": [3.897, 3.897, 3.894], "volume_per_formula_unit_A3": 59.13, "mean_bond_A_and_coordination": {"Na": [2.442, 6.3], "Nb": [1.959, 5.4]}, "framework's_bonds": {"ideal": 24, "lost": 0, "new": 0}, "largest_shift_from_an_ideal_site_A": 0.4, "HSE06_gap_eV": 4.3}}, "run_times": ["a search with the learned potential PET-MAD, 3 runs (20 to 40 atoms): 82 to 219 s each on 16 vCPUs (AMD EPYC, Intel Xeon).", "PBEsol relaxation in VASP, 6 runs (40 atoms): 241 to 1,056 s each on 32 vCPUs (AMD EPYC, Intel Xeon).", "PBEsol forces on displaced atoms in VASP, 13 runs (40 atoms): 1,230 to 2,174 s each on 32 vCPUs (AMD EPYC, Intel Xeon).", "r²SCAN+rVV10 relaxation in VASP, 2 runs (40 atoms): 914 to 1,545 s each on 32 vCPUs (AMD EPYC, Intel Xeon).", "PBEsol permittivity and Born charges by perturbation theory in VASP, 2 runs (40 atoms): 1,683 to 3,448 s each on 32 vCPUs (AMD EPYC).", "r²SCAN+rVV10 forces on displaced atoms in VASP, 11 runs (40 atoms): 822 to 1,305 s each on 32 vCPUs (AMD EPYC, Intel Xeon).", "r²SCAN+rVV10 forces on a crystal that slides across the grid in VASP, 10 runs (20 to 40 atoms): 368 to 2,707 s each on 16 vCPUs (AMD EPYC, Intel Xeon).", "r²SCAN+rVV10 relaxation under constant forces in VASP, 6 runs (40 atoms): 643 to 1,667 s each on 32 vCPUs (AMD EPYC, Intel Xeon).", "PBEsol relaxation under constant forces in VASP, 2 runs (40 atoms): 534 to 585 s each on 32 vCPUs (AMD EPYC).", "LDA relaxation in VASP (40 atoms): 521 s on 32 vCPUs (AMD EPYC).", "LDA forces on displaced atoms in VASP, 5 runs (40 atoms): 276 to 1,417 s each on 32 vCPUs (AMD EPYC, Intel Xeon).", "LDA permittivity and Born charges by perturbation theory in VASP (40 atoms): 1,574 s on 32 vCPUs (Intel Xeon).", "LDA relaxation under constant forces in VASP, 2 runs (40 atoms): 513 to 533 s each on 32 vCPUs (AMD EPYC).", "r²SCAN+rVV10 levels on a fine mesh in VASP (40 atoms): 1,008 s on 32 vCPUs (AMD EPYC).", "PBEsol levels on a fine mesh in VASP, 2 runs (40 atoms): 343 to 544 s each on 32 vCPUs (AMD EPYC, Intel Xeon).", "LDA levels on a fine mesh in VASP (40 atoms): 359 s on 32 vCPUs (Intel Xeon).", "HSE06 single point in VASP, 3 runs (20 to 40 atoms): 344 to 839 s each on 32 vCPUs (AMD EPYC, Intel Xeon).", "dielectric-dependent hybrid single point in VASP (40 atoms): 848 s on 32 vCPUs (Intel Xeon).", "PBEsol relaxation in VASP, 6 runs (20 atoms): 103 to 179 s each on 16 vCPUs (AMD EPYC, Intel Xeon).", "PBEsol forces on displaced atoms in VASP, 4 runs (20 atoms): 582 to 839 s each on 16 vCPUs (AMD EPYC).", "r²SCAN+rVV10 relaxation in VASP, 3 runs (20 atoms): 574 to 1,272 s each on 16 vCPUs (AMD EPYC).", "PBEsol permittivity and Born charges by perturbation theory in VASP, 2 runs (20 atoms): 672 to 872 s each on 16 vCPUs (AMD EPYC).", "r²SCAN+rVV10 forces on displaced atoms in VASP, 7 runs (20 atoms): 474 to 1,066 s each on 16 vCPUs (AMD EPYC, Intel Xeon).", "LDA relaxation in VASP, 2 runs (20 atoms): 141 to 279 s each on 16 vCPUs (AMD EPYC).", "LDA forces on displaced atoms in VASP, 3 runs (20 atoms): 151 to 623 s each on 16 vCPUs (AMD EPYC).", "PBEsol levels on a fine mesh in VASP, 2 runs (20 atoms): 107 to 190 s each on 16 vCPUs (AMD EPYC, Intel Xeon)."]}